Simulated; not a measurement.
{"formula": "Sc5InGe2", "space_group": "I4/mcm", "property": "Bader charges", "method": {"name": "r²SCAN, with Bader's analysis of the density", "program": "our DFT code", "known_error": "In our tests on over 100 crystals, our DFT code's and VASP's mean charges of an element differed by 0.01 e in the median, and by about 0.3 e at most, in perchlorates, where our DFT code's match a calculation with all the electrons."}, "notes": ["Sites are numbered by element in the order of the structure's list, and are given only where an element's atoms differ by 0.05 e or more.", "A Bader charge is not an oxidation state: in a salt it's usually smaller, and in an alloy it also counts how the atoms share the space.", "Our own script averages the atoms' charges, and gives any maximum of the density on a bond between two like atoms of a non-metal or metalloid to those atoms.", "Electrons between the atoms, as in an electride, count as an atom's unless the density has a maximum there."], "values": {"mean_charges_e": {"Sc": 1.36, "In": -2.46, "Ge": -2.08}, "charges_of_unlike_sites_e": {"Sc1": 1.45, "Sc2": 1.34}, "mean_basin_volumes_Å3": {"Sc": 13.8, "In": 41.6, "Ge": 29.7}, "electrons_outside_the_atoms_per_formula_unit": 0.21}, "structure": {"cell": {"a": 7.34, "c": 12.795}, "sites": [["Sc", "4c", 0, 0, 0], ["Sc", "16l", 0.1573, 0.6573, 0.1415], ["In", "4a", 0, 0, 0.25], ["Ge", "8h", 0.3544, 0.8544, 0]], "relaxed_in": "r²SCAN", "starting_structure": "a guess, made by putting other elements into a known structure and scaling its cell"}, "ground_state": {"method": "r²SCAN", "program": "our DFT code", "energy_above_hull_meV_per_atom": 43, "magnetic_order": "none"}, "notes_on_the_results": {"notes": ["The density has maxima away from the nuclei, whose 0.21 electrons per formula unit belong to no atom."]}, "run_times": {"this_property": ["Our DFT code, r²SCAN single point with Bader charges (16 atoms, 245 k-points): 41 s on 4 vCPUs (AMD EPYC)."]}}